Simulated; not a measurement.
{"film": "amorphous In–Ga–Zn oxide (In:Ga:Zn = 1:3:6)", "defect": "one added O", "series": "Added O atoms in amorphous In–Ga–Zn oxide (In:Ga:Zn = 1:3:6), from site to site", "method": "Plane-wave PAW DFT in our DFT code, at the one k-point (¼, ¼, ¼) and at the film's own fixed lattice. r²SCAN found the structures, with the middle of a smooth cutoff at 330 eV in the searches and then at 540 eV. HSE06, DD-PBE0 and HISS are single points at those structures, at 510 eV. DD-PBE0 has 1/ε∞ = 0.288 of exact exchange, by the film's calculated ε∞, and HISS is a double range-separated hybrid. An even number of electrons was relaxed without spin, and then tested for a lower magnetic state in r²SCAN, but in the hybrids only at a peroxide's saddles with a narrow gap. \"HSE06, relaxed\" is no single point, but has each structure converged again in HSE06. At each charge DFT relaxed starting structures about the site. Where a first round of those gave a form of the wanted sort, with an even number of electrons, a learned potential proposed more. The lowest form of that sort was taken, which needn't be the lowest in the cell. Where hops were searched, it then settled, step by step, into any lower minimum that it reaches with its charge kept, either over less than 0.2 eV or, if that minimum is no hop away, by a way no higher than its lowest hop. The film wasn't annealed about it. At −2 the added O is an oxide ion like the rest, and is taken to be the one that is left over when all O are matched to the perfect film's sites by the least movement. At 0 two O are bonded, as a peroxide. The first starts lay within about 3.5 Å of the chosen O, and were followed wherever they relaxed to. The charge −1, which has one hole within 4.2 Å of the added O, was searched from their forms. A single hole counts as trapped if two atoms have at least 0.45 of its spin in r²SCAN, by Hirshfeld's moments. r²SCAN tends to spread a hole, and to distort the film too little about it. It may find none where a hybrid would, and the hybrids' single points may bind one too weakly. That, or a missed form, would make the correlation energy U too low. So a hole was also relaxed in HSE06 directly, with the metals pushed back from one O near the defect, and the spin set there. It began from r²SCAN's lowest minimum, or from the form with no hole, and r²SCAN's starts may include its result. In \"HSE06, relaxed\", levels and comparisons between sites take the lower of the two forms, unless that hole went over 4.2 Å away. Where it's over 0.1 eV the lower, those comparisons leave out the other methods' values that involve this charge, as a film's means always do. They leave out those values in every method where HSE06's hole didn't stay at the defect, and r²SCAN's lies over 0.2 eV above one that spread or went elsewhere. A hop moves the defect by over 1.5 Å, or changes which anions are bonded to each other. It keeps its charge all the way, and in r²SCAN has a barrier back of at least 0.15 eV. Ways on which the charge leaves for a band weren't aimed at, and don't count. An oxide ion often moves by pushing on the next, so any O within 3 Å of it may make that move. But where the spare's own place moves no more than 1.5 Å, it's called a rearrangement, and isn't ranked among the ion's hops. A peroxide's paths were searched without spin, so a lower one on which its two holes part would be missed. A hop's barrier is r²SCAN's highest saddle over the start, with no zero-point energy or correction for images. Where it has several, those within 0.1 eV of that one were tested too, and some lower ones, as where its prefactor is large. So was every saddle at which a peroxide's bond is over 1.6 Å long, or shared with a third O, as the hybrids raise those. Its rate adds the waiting time over any of them that lengthens the wait by a quarter or more in some method. An untested one may still be the slowest. A rate is along that one way, and counts no time in any minimum but the start. A hop's end may fall further. A single hop may be undone, so these aren't the activation energies of diffusion. Climbing-image nudged elastic bands (NEBs) ran towards the likeliest neighbouring minima. A saddle was sought at each hump, and any that converged was relaxed down both sides, until saddles, or NEBs with no hump, joined the two ends, or a few rounds had run. The lowest hops found are given, with each sort of end in turn. Rates are from harmonic transition-state theory with quantum modes and no thermal expansion, times Skodje and Truhlar's tunnelling factor for a parabolic barrier. A prefactor is one saddle's rate divided by exp(−barrier/kT), so it includes the zero-point energy, which the barrier leaves out. Every method's rate has r²SCAN's prefactor, in which any other mode within 15 cm⁻¹ of zero counts as 15. The modes are the whole cell's, at the lower cutoff. Structures and charges are r²SCAN's. A way that was still unjoined after a few rounds of NEBs was dropped, unless those put it under every joined hop, in which case more were run. In, Ga and Zn count as bonded to O, F or N within 2.65, 2.35 and 2.5 Å, and to Cl within 0.35 more. Two anions are bonded within 2.1 Å, or 2.3 with Cl. A metal's count of O leaves out an added O₂. Its bond to O is broken or made if it passes that length by 0.15 Å on both sides.", "film's_making": "The film is modelled by 8 cubic, periodic and stoichiometric cells of 154 atoms, with no surface and no hydrogen of their own. A learned potential cooled each from a melt, at 10 K/ps from 1,900 to 700 K, at no pressure. r²SCAN relaxed the cells to zero pressure, though a cube keeps a shear stress of about 1 GPa, and aged them: it put a vacancy (neutral, and +2) or a proton at each O, or a hydride beside each metal atom, relaxed, undid that and relaxed again, and kept any form that was over 0.04 eV lower with no O–O or metal–metal bond. A wider search can still find lower ones. A sputtered or ALD film isn't made so, and its structure may differ.", "known_errors": "At 14 sites of seven such defects in two compositions, r²SCAN's search was repeated with about twice the starts and paths. Two, of F and Cl in an O's place, found lower starts and hadn't ended. Of the others' 14 lowest barriers, eight stayed within 0.05 eV, and six fell, by 3 to 23%, so a lower hop is often missed. Converged again in cells four times as large, in r²SCAN at the lower cutoff, 13 barriers moved by 0.06 eV (root mean square; 4% of their mean), and one of them by about 20%. Another, which moves 26 atoms, didn't converge there. At the same structures, 94 r²SCAN barriers, none of them O₂'s, differed in VASP by 0.05 eV (root mean square; 4% of their mean), and the oxide ion's by 9%. Against the RPA at the same structures, 131 barriers of F, Cl, N₂ and the oxide ion differed by 8% in r²SCAN, 4% in HSE06, 5% in DD-PBE0 and 14% in HISS (root mean squares, over their mean of 1.3 eV). But 31 of a peroxide were on average 5% under the RPA's in r²SCAN, and 28% over it in HSE06, 33% in DD-PBE0 and 55% in HISS. These defects' prefactors weren't tested, and nor was the harmonic approximation.", "lab_check": "We know of no measured barrier or rate that is surely this defect's, so these values are unchecked.", "cell": {"atoms": "In7 Ga21 Zn42 O84", "side_Å": 12.48, "film's_density_g/cm³": 5.44}, "site": "cell 8, site 132, an O that was chosen at random, apart from its cell's others", "charges": [{"charge": "−2", "start": {"it_is": "an oxide ion", "its_anions": [{"atom": "O", "its_metals_(and_how_many_O_each_has)": "Ga at 1.84 Å (4 O), Zn at 1.98 Å (4 O), Ga at 2.00 Å (5 O), Zn at 2.48 Å (5 O)", "Bader_charge_e": -1.32}]}, "other_charges'_lowest_forms,_with_electrons_at_the_conduction_edge": {"0": {"away_Å": 1.9, "over_this_start,_with_that_move_but_no_barrier_eV": {"r²SCAN": 2.23, "HSE06": 2.63, "DD-PBE0": 3.54, "HISS": 3.33, "HSE06, relaxed": 2.66}}, "−1": {"away_Å": 1.1, "over_this_start,_with_that_move_but_no_barrier_eV": {"r²SCAN": 1.42, "HSE06": 1.81, "DD-PBE0": 2.26, "HISS": 2.14, "HSE06, relaxed": 1.82}}}, "search": "22 relaxations at neighbouring places, 26 NEBs and 24 saddles, some of which may be the same", "hops": [{"hop": "the spare oxide ion moves on", "the_spare's_place_moves,_whichever_O_takes_it,_by_Å": 2.73, "saddles_on_the_way": 5, "film's_change": {"furthest_move": "O by 1.64 Å", "move_over_0.5_Å": "4 O and 4 Zn", "bonds_broken": "1 In–O and 7 Zn–O", "bonds_made": "9 Zn–O"}, "saddle": {"its_unstable_mode_moves_most": "O", "moving_O's_metals": "Zn at 1.94 Å (4 O), Zn at 2.07 Å (5 O), Zn at 2.11 Å (4 O), In at 2.58 Å (6 O)", "atoms_within_3.5_Å_of_the_moving_O_xyz": "O 0.00 0.00 0.00; Zn -1.25 -1.12 -0.97; Zn 1.26 -0.03 -1.64; Zn 1.37 1.50 0.56; Ga -0.90 -0.05 2.30; Ga 1.50 -1.70 1.19; In -1.68 1.93 -0.29; O 2.01 -1.76 -0.60; O -1.24 1.66 1.81; O 0.88 -0.54 2.60; O 0.26 2.83 -0.20; O -1.86 -1.47 1.70; O -2.89 0.25 -0.61; O 0.05 -1.53 -2.58; O 2.72 1.10 -0.85; O 0.66 1.57 -2.73", "imaginary_wavenumber_cm⁻¹": 113}, "end": {"it_is": "an oxide ion", "its_anions": [{"atom": "O", "its_metals_(and_how_many_O_each_has)": "Ga at 1.93 Å (5 O), Zn at 1.93 Å (4 O), Zn at 1.96 Å (5 O), Zn at 2.12 Å (5 O)", "Bader_charge_e": -1.3}]}, "end_over_the_start_eV": {"r²SCAN": 0.73, "HSE06": 0.85, "DD-PBE0": 0.91, "HISS": 1.07, "HSE06, relaxed": 0.85}, "barrier_eV": {"r²SCAN": 0.9, "HSE06": 1.01, "DD-PBE0": 1.05, "HISS": 1.17, "HSE06, relaxed": 1.01}, "barrier's_range_across_methods": {"eV": 0.27, "percent_of_their_mean": 26}, "zero-point_change_eV": -0.08, "other_saddles_that_slow_it": [{"over_r²SCAN's_highest_eV": {"r²SCAN": -0.01, "HSE06": -0.01, "DD-PBE0": -0.02, "HISS": -0.03}, "imaginary_wavenumber_cm⁻¹": 56, "zero-point_change_eV": -0.07, "prefactor_THz": {"100 °C": 210.0, "250 °C": 170.0, "400 °C": 160.0}}, {"over_r²SCAN's_highest_eV": {"r²SCAN": -0.12, "HSE06": -0.15, "DD-PBE0": -0.16, "HISS": -0.17}, "imaginary_wavenumber_cm⁻¹": 102, "zero-point_change_eV": -0.07, "prefactor_THz": {"100 °C": 110.0, "250 °C": 92.0, "400 °C": 84.0}}, {"over_r²SCAN's_highest_eV": {"r²SCAN": -0.24, "HSE06": -0.3, "DD-PBE0": -0.33, "HISS": -0.37}, "imaginary_wavenumber_cm⁻¹": 110, "zero-point_change_eV": -0.04, "prefactor_THz": {"100 °C": 21.0, "250 °C": 18.0, "400 °C": 17.0}}], "rates": {"100 °C": {"prefactor_THz": 360.0, "log10_of_the_rate_per_second": {"r²SCAN": 2.1, "HSE06": 0.6, "DD-PBE0": 0.1, "HISS": -1.4, "HSE06, relaxed": 0.6}, "range_in_decades": 3.5}, "250 °C": {"prefactor_THz": 290.0, "log10_of_the_rate_per_second": {"r²SCAN": 5.4, "HSE06": 4.4, "DD-PBE0": 4.0, "HISS": 2.9, "HSE06, relaxed": 4.3}, "range_in_decades": 2.5}, "400 °C": {"prefactor_THz": 260.0, "log10_of_the_rate_per_second": {"r²SCAN": 7.2, "HSE06": 6.5, "DD-PBE0": 6.2, "HISS": 5.3, "HSE06, relaxed": 6.4}, "range_in_decades": 1.9}}, "notes": ["Its rates count the other saddles given too, while the barrier and the prefactor beside them are those of r²SCAN's highest alone. A height over it is from single points at both saddles, as the search left them, with spin tested only at a narrow gap. Relaxed HSE06 takes HSE06's."]}, {"hop": "the spare oxide ion moves on", "the_spare's_place_moves,_whichever_O_takes_it,_by_Å": 4.02, "saddles_on_the_way": 6, "film's_change": {"furthest_move": "O by 2.65 Å", "move_over_0.5_Å": "8 O, 6 Zn and 1 In", "bonds_broken": "1 In–O, 2 Ga–O and 10 Zn–O", "bonds_made": "1 In–O and 13 Zn–O"}, "saddle": {"its_unstable_mode_moves_most": "Zn", "moving_O's_metals": "Zn at 1.87 Å (3 O), Zn at 2.00 Å (5 O), In at 2.13 Å (6 O)", "atoms_within_3.5_Å_of_the_moving_O_xyz": "O 0.00 0.00 0.00; Zn -0.71 -1.61 -0.64; Zn 1.63 -0.01 -1.15; In -1.32 1.64 0.29; Zn 1.82 1.55 1.17; O 2.24 -1.70 0.10; O 0.63 2.72 0.40; O -0.73 1.42 2.43; O 1.10 1.69 -2.15; O -3.01 0.35 0.13; Ga -0.54 -0.27 3.01; O 0.33 -2.27 -2.11; O -1.42 -1.65 2.25; O 3.09 1.02 -0.23; Ga 1.94 -1.94 1.88; O 1.28 -0.69 3.15", "imaginary_wavenumber_cm⁻¹": 46}, "end": {"it_is": "an oxide ion", "its_anions": [{"atom": "O", "its_metals_(and_how_many_O_each_has)": "Zn at 1.91 Å (4 O), Zn at 1.92 Å (5 O), Zn at 1.97 Å (4 O), Zn at 2.02 Å (5 O)", "Bader_charge_e": -1.29}]}, "end_over_the_start_eV": {"r²SCAN": 0.84, "HSE06": 0.88, "DD-PBE0": 0.92, "HISS": 1.0, "HSE06, relaxed": 0.88}, "barrier_eV": {"r²SCAN": 1.48, "HSE06": 1.58, "DD-PBE0": 1.61, "HISS": 1.63, "HSE06, relaxed": 1.58}, "barrier's_range_across_methods": {"eV": 0.15, "percent_of_their_mean": 10}, "zero-point_change_eV": -0.05, "rates": {"100 °C": {"prefactor_THz": 1000.0, "log10_of_the_rate_per_second": {"r²SCAN": -5.0, "HSE06": -6.3, "DD-PBE0": -6.7, "HISS": -7.0, "HSE06, relaxed": -6.3}, "range_in_decades": 2.0}, "250 °C": {"prefactor_THz": 1000.0, "log10_of_the_rate_per_second": {"r²SCAN": 0.7, "HSE06": -0.2, "DD-PBE0": -0.5, "HISS": -0.7, "HSE06, relaxed": -0.2}, "range_in_decades": 1.4}, "400 °C": {"prefactor_THz": 1000.0, "log10_of_the_rate_per_second": {"r²SCAN": 3.9, "HSE06": 3.2, "DD-PBE0": 3.0, "HISS": 2.8, "HSE06, relaxed": 3.2}, "range_in_decades": 1.1}}, "notes": ["Its prefactor is unusually large, as the modes are much softer at the saddle. The harmonic rate may be too high, or another of its saddles may limit it.", "Much of the cell rearranges on the way, so its barrier and prefactor may depend strongly on the cell's size."]}], "barriers_of_the_other_hops_that_were_found,_in_r²SCAN_at_the_lower_cutoff_eV": [2.06, 2.21, 2.29]}, {"charge": "0", "start": {"it_is": "a peroxide ion", "bonds": ["O–O at 1.515 Å"], "its_anions": [{"atom": "O", "its_metals_(and_how_many_O_each_has)": "Ga at 1.92 Å (4 O), Zn at 2.13 Å (4 O), Zn at 2.19 Å (5 O)", "Bader_charge_e": -0.77}, {"atom": "O", "its_metals_(and_how_many_O_each_has)": "Zn at 2.08 Å (5 O), Ga at 2.08 Å (5 O)", "Bader_charge_e": -0.69}]}, "other_charges'_lowest_forms,_with_electrons_at_the_conduction_edge": {"−1": {"away_Å": 1.0, "over_this_start,_with_that_move_but_no_barrier_eV": {"r²SCAN": -0.81, "HSE06": -0.83, "DD-PBE0": -1.27, "HISS": -1.18, "HSE06, relaxed": -0.85}}, "−2": {"away_Å": 1.9, "over_this_start,_with_that_move_but_no_barrier_eV": {"r²SCAN": -2.23, "HSE06": -2.63, "DD-PBE0": -3.54, "HISS": -3.33, "HSE06, relaxed": -2.66}}}, "search": "36 relaxations at neighbouring places, 13 NEBs and 17 saddles, some of which may be the same", "hops": [{"hop": "the O–O bond passes to another pair of O", "saddles_on_the_way": 1, "film's_change": {"furthest_move": "O by 1.36 Å", "move_over_0.5_Å": "1 O", "bonds_broken": "1 Ga–O"}, "saddle": {"its_unstable_mode_moves_most": "O", "bonds": ["O–O at 1.992 Å", "O–O at 1.995 Å"], "its_anions": [{"atom": "O", "its_metals_(and_how_many_O_each_has)": "Ga at 1.85 Å (4 O), Zn at 2.00 Å (4 O), Zn at 2.04 Å (5 O)", "Bader_charge_e": -1.06}, {"atom": "O", "its_metals_(and_how_many_O_each_has)": "Ga at 1.94 Å (5 O), Zn at 1.99 Å (4 O), Zn at 2.19 Å (4 O), Zn at 2.39 Å (5 O)", "Bader_charge_e": -1.05}, {"atom": "O", "its_metals_(and_how_many_O_each_has)": "Ga at 1.97 Å (5 O), Zn at 2.07 Å (5 O)", "Bader_charge_e": -0.72}], "moving_O's_metals": "Ga at 1.97 Å (5 O), Zn at 2.07 Å (5 O)", "atoms_within_3.5_Å_of_the_moving_O_xyz": "O 0.00 0.00 0.00; Ga 1.59 -0.57 1.01; O -1.48 -0.06 1.33; O 1.79 -0.10 -0.87; Zn -1.12 0.29 -1.71; Ga -0.50 1.36 2.02; O 1.17 0.64 2.46; O 0.91 -2.22 1.44; Zn -0.85 -1.79 2.11; O -0.20 2.79 0.98; Zn 1.57 1.44 -2.10; O -2.54 -1.11 -1.36; O -0.24 2.08 -2.28; O -0.07 -0.70 -3.09; Zn 1.40 -1.61 -2.40; O -2.66 1.63 -0.92; Zn -3.26 0.42 0.46", "imaginary_wavenumber_cm⁻¹": 290}, "end": {"it_is": "a peroxide ion", "bonds": ["O–O at 1.506 Å"], "its_anions": [{"atom": "O", "its_metals_(and_how_many_O_each_has)": "Zn at 2.00 Å (4 O), Zn at 2.09 Å (4 O), Zn at 2.13 Å (5 O)", "Bader_charge_e": -0.71}, {"atom": "O", "its_metals_(and_how_many_O_each_has)": "Ga at 1.88 Å (4 O), Zn at 2.43 Å (5 O)", "Bader_charge_e": -0.73}]}, "end_over_the_start_eV": {"r²SCAN": -0.22, "HSE06": -0.27, "DD-PBE0": -0.28, "HISS": -0.33, "HSE06, relaxed": -0.27}, "barrier_eV": {"r²SCAN": 0.54, "HSE06": 0.96, "DD-PBE0": 1.05, "HISS": 1.28, "HSE06, relaxed": 0.94}, "barrier's_range_across_methods": {"eV": 0.74, "percent_of_their_mean": 77}, "zero-point_change_eV": -0.04, "rates": {"100 °C": {"prefactor_THz": 25.0, "log10_of_the_rate_per_second": {"r²SCAN": 6.0, "HSE06": 0.4, "DD-PBE0": -0.8, "HISS": -3.9, "HSE06, relaxed": 0.7}, "range_in_decades": 9.9}, "250 °C": {"prefactor_THz": 21.0, "log10_of_the_rate_per_second": {"r²SCAN": 8.1, "HSE06": 4.1, "DD-PBE0": 3.2, "HISS": 1.0, "HSE06, relaxed": 4.2}, "range_in_decades": 7.1}, "400 °C": {"prefactor_THz": 19.0, "log10_of_the_rate_per_second": {"r²SCAN": 9.2, "HSE06": 6.1, "DD-PBE0": 5.4, "HISS": 3.7, "HSE06, relaxed": 6.2}, "range_in_decades": 5.5}}}], "barriers_of_the_other_hops_that_were_found,_in_r²SCAN_at_the_lower_cutoff_eV": [1.82], "notes": ["r²SCAN's search also met a minimum 0.22 eV under the start, with the defect 2.8 Å away and 1 of the atoms moved by over 0.5 Å.", "In r²SCAN, HSE06, DD-PBE0, HISS and relaxed HSE06, another charge's lowest form lies under the top of every hop that was found, so it may sooner change its charge in a film that has free electrons. Doing so in place may take more."]}], "note_on_the_runs": "A run of rough relaxations has up to four, with the time of all and the steps of the longest.", "run_times": ["rough r²SCAN relaxations of a search, in our DFT code, 15 runs (155 atoms): 184 to 998 s each on 4 vCPUs (AMD EPYC, Intel Xeon).", "rough r²SCAN bands, with their saddles and descents, in our DFT code, 39 runs (155 atoms): 239 to 4,150 s each on 4 vCPUs (AMD EPYC, Intel Xeon).", "r²SCAN saddle search and single point, in our DFT code, 3 runs (155 atoms): 157 to 383 s each on 8 vCPUs (AMD EPYC).", "single points in HSE06, DD-PBE0, HISS, with the search for lower states, in our DFT code, 6 runs (155 atoms): 37 to 54 s each on one H100.", "HSE06 saddle search and single point, in our DFT code, 3 runs (155 atoms): 27 to 34 s each on one H100.", "r²SCAN relaxation and single point, in our DFT code, 3 runs (155 atoms): 214 to 455 s each on 8 vCPUs (AMD EPYC, Intel Xeon).", "HSE06 relaxation and single point, in our DFT code, 3 runs (155 atoms): 21 to 23 s each on one H100.", "the whole cell's rough r²SCAN force constants, by finite differences, in our DFT code, 9 runs (155 atoms): 145 to 229 s each on one H100.", "single points in r²SCAN, HSE06, DD-PBE0, HISS, with the search for lower states, in our DFT code, 6 runs (155 atoms): 42 to 81 s each on one H100."]}